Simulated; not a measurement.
{"formula": "Ca4SiSb", "space_group": "P4/mmm", "property": "plasma frequency and Fermi velocity", "method": {"name": "r²SCAN", "program": "The DFT code and BoltzTraP2 26.3.1", "known_error": "In our tests on 28 metals, its plasma frequencies missed the measured ones by 13% in the median and were mostly too high, most of all in the magnets Fe and FeSn, at 1.7 and 2.6 times the measured."}, "notes": ["BoltzTraP2 interpolated the bands from 120 irreducible k-points. The sums over the Fermi surface are at 300 K, without spin–orbit coupling. The plasma frequency is Drude's, unscreened. All electrons are taken to have one mean free path λ, which isn't calculated. Correlations that make electrons heavier are left out."], "structure": {"cell": {"a": 5.12, "c": 7.312}, "sites": [["Ca", "4i", 0, 0.5, 0.2323], ["Si", "1a", 0, 0, 0], ["Sb", "1d", 0.5, 0.5, 0.5]], "relaxed_in": "r²SCAN", "starting_structure": "a guess, made by putting other elements into a known structure and scaling its cell"}, "values": {"plasma_frequency_eV": 2.48, "rms_fermi_velocity_1e5_m_per_s": 4.09, "resistivity_times_mean_free_path_1e-16_ohm_m2": 33.6, "lowest_plasma_frequency_eV": 2.46, "highest_plasma_frequency_eV": 2.52, "resistivity_times_mean_free_path_along_best_axis_1e-16_ohm_m2": 32.6, "resistivity_times_mean_free_path_along_worst_axis_1e-16_ohm_m2": 34.1}, "ground_state": {"method": "r²SCAN", "program": "dft", "energy_above_hull_meV_per_atom": 22, "magnetic_order": "none"}, "notes_on_the_results": {"notes": ["The plasma frequency is 2.46 eV in the ab plane and 2.52 along c, with a root mean square of 2.48. On their own k-mesh, these sums have 0.45 states per eV and atom at the Fermi level.", "The resistivity times λ is 34.1 × 10⁻¹⁶ Ω m² in the ab plane and 32.6 along c, with a harmonic mean of 33.6."]}, "run_times": {"this_property": ["r²SCAN single point with band energies, 2 runs (6 atoms, 256 k-points): 12 s (bands at 120 k-points) and 13 s (bands at 50 k-points) on 4 vCPUs (AMD EPYC).", "r²SCAN single point with band energies (6 atoms, 256 k-points, bands at 320 k-points): 10 s on 16 vCPUs (AMD EPYC).", "BoltzTraP2, band interpolation and Boltzmann transport, 2 runs (6 atoms, 2 bands): 2 s (50 irreducible k-points) and 2 s (120 irreducible k-points) on 4 vCPUs (AMD EPYC).", "Together these used 4.6 vCPU-minutes."]}}